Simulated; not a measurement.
{"formula": "AuAl5Te8", "space_group": "P-42m", "property": "band gap", "method": {"name": "HSE06, without phonons or spin–orbit coupling, but for the values that name the coupling", "program": "dft", "known_error": "In our tests on 150 semiconductors to which it gave 1 to 4 eV, HSE06 missed the measured gap by 0.3 eV on average, and was up to about 1 eV too narrow in ionic ones."}, "notes": ["The change that spin–orbit coupling makes to the gap is from HSE06 made self-consistent with it."], "structure": {"cell": {"a": 5.936, "c": 12.207}, "sites": [["Au", "1a", 0, 0, 0], ["Al", "1b", 0.5, 0.5, 0.5], ["Al", "4m", 0, 0.5, 0.2493], ["Te", "4n", 0.2324, 0.2324, 0.3861], ["Te", "4n", 0.2703, 0.2703, 0.8759]], "relaxed_in": "r²SCAN+rVV10", "starting_structure": "a guess, made by putting other elements into a structure that a learned potential had relaxed, and scaling its cell"}, "values": {"band_gap_eV": 1.52, "gap_type": "indirect", "valence_top_at": "A", "conduction_bottom_at": "Γ", "least_direct_gap_eV": 1.6, "least_direct_gap_at": "M", "band_gap_with_spin_orbit_eV": 1.48, "least_direct_gap_with_spin_orbit_eV": 1.55}, "ground_state": {"method": "r²SCAN+rVV10", "program": "dft", "energy_above_hull_meV_per_atom": 17, "band_gap_eV": 1.16, "band_gap_with_spin_orbit_eV": 1.14, "magnetic_order": "none"}, "run_times": {"this_property": ["HSE06 single point with band energies, 2 runs (14 atoms): 21 s (8 k-points, bands at 1 k-point) and 62 s (75 k-points, bands at 3 k-points) on 16 vCPUs (AMD EPYC).", "HSE06+SOC single point with band energies (14 atoms, 8 k-points, bands at 1 k-point): 72 s on 32 vCPUs (AMD EPYC).", "Together these used 61 vCPU-minutes."]}}